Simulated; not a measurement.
{"material": "C2/c GdNbO₄(110) on R-3 CaSnF₆(01-12)", "family": "junctions of semiconductors and insulators", "design": {"substrate": "CaSnF6", "film": "GdNbO4", "fit": 1}, "method": "One abrupt interface between two stoichiometric slabs in vacuum, at 0 K, with the film strained to the substrate. Indices are on the axes of each space group's standard setting. Each crystal was relaxed beforehand in r²SCAN+rVV10 in VASP. The learned potential PET-MAD ranked its faces and endings, and with D3 chose the arrangement, and but for magnetic metals and some other magnets set the film's thinning and inner displacements and each slab's far face, which DFT holds as they are. r²SCAN+rVV10 in our DFT code (PAW, 480 eV, dipole correction) relaxed up to 6 Å on each side of the interface, and the same atoms of each slab alone, for up to three pairs of endings. The values are those of the pair with the highest work of separation less the cost of its two cuts, which is the potential's less what the bare slabs gain in DFT. Band edges are those of the unstrained bulk crystals in HSE06, plus any spin–orbit shift from r²SCAN in VASP, lined up by the atoms' potentials in each slab's middle, and followed to the interface along any field there.", "check_against_measurements": {"summary": "The valence offsets were compared with published measurements on 103 pairs, whatever face was measured, and the conduction offsets on 40, many of them derived from measured gaps. They were 0.91 and 0.93 eV off (root mean square). Half of the valence offsets were within 0.38 eV, but 19 missed by over 1 eV, and the worst by 3.9 eV. Sorted afterwards, those with a face that is said to be made neutral by a partly filled plane, or with a warning of a field, did no better than predicting no change, and those with a gap of over 6 eV were about 1.2 eV off. The work and the dipole are unchecked. About a fifth of the library was added after this comparison: most of its magnets, ordered alloys and semimetals, every crystal of over 24 atoms, and those with Pr, Nd or a noble gas.", "properties": {"valence offset": {"bar": "missed, with a mean error in a change of 0.92 eV, against a bar of 0.35 and 1.76 for predicting no change", "least_change_taken_as_resolved": "0.95 eV"}, "conduction offset": {"bar": "missed, with a mean error in a change of 0.70 eV, against a bar of 0.35 and 1.42 for predicting no change", "least_change_taken_as_resolved": "0.95 eV"}}}, "known_limit": "Where our DFT code holds a lanthanide's 4f shell in the core, it uses pslibrary's PAW files with an added f projector. That projector was set by agreement with VASP, so a repeat in VASP isn't wholly independent. Our DFT code often warns that a k-mesh, which is shifted off Γ, lacks the crystal's symmetry. For 107 bulk crystals with that warning, the HSE06 gaps were within 0.1 eV of VASP's. Its effect on the slabs is untested.", "warnings": ["The 4f electrons of Gd are held in the core, as for a trivalent atom, by pslibrary's PAW files with an added f projector that was set by agreement with VASP.", "Nothing tests how far the two crystals would react in time, or whether this interface could be grown. Other faces, endings or oxygen contents can give very different values."], "caution": "Some of these results are doubtful; see the notes after them.", "substrate": {"formula": "CaSnF6", "space_group": "R-3", "lattice_lengths_A": [5.176, 5.176, 15.222], "face": "(01-12)", "cells_in_the_ending": 1, "outer_planes_before_relaxing": "F, F₂ at 1.2 Å, CaSn at 1.8 Å, F₂ at 2.4 Å (the cut goes through a plane of F₂, and leaves it partly filled, with F)", "on_the_relaxed_bare_face": "each element's outermost atom lies at a depth of 0.0 Å for F, 1.7 Å for Sn and 1.8 Å for Ca", "hse06_gap_eV": 7.97, "r2scan_rvv10_gap_without_spin_orbit_coupling_eV": 6.47, "spin_orbit_coupling_included": true, "bare_ionisation_energy_eV": 11.68, "bare_electron_affinity_eV": 3.71}, "film": {"formula": "GdNbO4", "space_group": "C2/c", "lattice_lengths_A": [7.089, 11.015, 5.095], "face": "(110)", "cells_in_the_ending": 1, "outer_planes_before_relaxing": "GdO, O at 0.5 Å, O at 0.8 Å, NbO at 1.4 Å", "on_the_relaxed_bare_face": "each element's outermost atom lies at a depth of 0.0 Å for O, 0.5 Å for Gd and 1.4 Å for Nb", "note": "The lattice lengths are the unstrained crystal's, and the bare levels the strained film's.", "hse06_gap_eV": 5.19, "r2scan_rvv10_gap_without_spin_orbit_coupling_eV": 4.12, "spin_orbit_coupling_included": true, "bare_ionisation_energy_eV": 6.22, "bare_electron_affinity_eV": 1.03}, "fit": "2 cells of GdNbO₄(110) on 2 of CaSnF₆(01-12), with [001] along [2-1-10], in 61.0 Å² and 176 atoms; the film is strained by +2.1% and −4.1% in the plane and +1.0% along its normal", "values": {"valence_offset_eV": 3.98, "conduction_offset_eV": 1.19, "work_of_separation_J_per_m2": 0.8, "shortest_distance_across_A": 2.31, "interface_dipole_eV": -1.48, "alignment": "staggered (type II), with the lower conduction edge in CaSnF₆ and the higher valence edge in GdNbO₄"}, "standard_errors": {}, "definitions": {"valence_offset_eV": "The film's valence edge less the substrate's.", "conduction_offset_eV": "The film's conduction edge less the substrate's.", "work_of_separation_J_per_m2": "The energy to part the interface into two relaxed slabs, with the film still strained.", "shortest_distance_across_A": "The shortest distance between an atom of the substrate and one of the film.", "interface_dipole_eV": "How far joining raises the film's levels against the substrate's, from where a common vacuum level puts them."}, "search": ["the learned potential PET-MAD, with D3's dispersion, relaxed 32 placings, and has a work of separation of 0.87 J/m² for this one", "CaSnF₆ ends, before relaxing and in one cell of its face, in F, F₂ at 1.2 Å, CaSn at 1.8 Å, F₂ at 2.4 Å (the cut goes through a plane of F₂, and leaves it partly filled, with F)", "GdNbO₄ ends, before relaxing and in one cell of its face, in GdO, O at 0.5 Å, O at 0.8 Å, NbO at 1.4 Å", "the potential has no spin, and was given Y in place of Gd"], "other_endings": [], "bonding": "shortest distance across 2.31 Å (Gd–F, the film's atom first); contacts within 1.17 times their covalent radii and 0.7 Å of both atoms' shortest: Gd–F 6.6 per nm² at 2.31–2.64 Å, O–Ca 3.3 per nm² at 2.34–2.62 Å", "structure": {"cell_A": [[5.176, 0.0, 0.0], [0.0, 11.777, 0.0], [0.0, 0.0, 51.2]], "symbols": "F F F Ca Sn F F F F F F Ca Sn F F F F F F Ca Sn F F F F F F Ca Sn F F F F F F Ca Sn F F F F F F Ca Sn F F F F F F Ca Sn F F F F F F Ca Sn F F F F F F Ca Sn F F F F F F Ca Sn F F F Gd O O O Nb O O Nb O O O Gd Gd O O O Nb O O Nb O O O Gd Gd O O O Nb O O Nb O O O Gd Gd O O O Nb O O Nb O O O Gd Gd O O O Nb O O Nb O O O Gd Gd O O O Nb O O Nb O O O Gd Gd O O O Nb O O Nb O O O Gd Gd O O O Nb O O Nb O O O Gd", "substrate_atoms": 80, "positions_from_the_learned_potential_A": [[3.51, 11.74, 6.5], [1.76, 3.86, 7.62], [1.03, 0.7, 7.68], [0.06, 2.58, 8.3], [2.65, 5.56, 8.19], [4.18, 4.45, 8.81], [3.44, 1.38, 8.84], [1.89, 5.27, 10.0], [0.81, 2.3, 10.36], [4.38, 0.3, 11.54], [3.59, 3.02, 11.55], [2.59, 4.95, 12.13], [0.0, 2.01, 12.13], [1.6, 1.0, 12.72], [0.8, 3.71, 12.73], [4.38, 1.7, 13.92], [3.38, 4.59, 14.21], [1.79, 2.58, 15.4], [0.99, 5.29, 15.4], [0.0, 1.34, 15.99], [2.59, 4.28, 15.99], [4.18, 3.27, 16.58], [3.39, 0.1, 16.59], [1.79, 3.98, 17.78], [0.79, 0.97, 18.07], [4.38, 4.85, 19.26], [3.58, 1.68, 19.27], [2.59, 3.61, 19.86], [0.0, 0.67, 19.86], [1.61, 5.56, 20.41], [0.84, 2.36, 20.48], [4.48, 0.35, 21.72], [3.54, 3.05, 21.83], [1.63, 1.15, 22.89], [1.04, 4.13, 22.72], [0.01, 0.03, 24.04], [2.4, 2.87, 23.38], [3.63, 1.76, 24.57], [3.36, 4.41, 24.17], [1.21, 2.79, 24.94], [3.51, 5.85, 6.5], [1.76, 9.75, 7.62], [1.03, 6.58, 7.68], [0.06, 8.47, 8.3], [2.65, 11.45, 8.19], [4.18, 10.34, 8.81], [3.44, 7.27, 8.84], [1.89, 11.16, 10.0], [0.81, 8.19, 10.36], [4.38, 6.19, 11.54], [3.59, 8.91, 11.55], [2.59, 10.84, 12.13], [0.0, 7.9, 12.13], [1.6, 6.89, 12.72], [0.8, 9.6, 12.73], [4.38, 7.59, 13.92], [3.38, 10.48, 14.21], [1.79, 8.46, 15.4], [0.99, 11.18, 15.4], [0.0, 7.23, 15.99], [2.59, 10.17, 15.99], [4.18, 9.16, 16.58], [3.39, 5.99, 16.59], [1.79, 9.87, 17.78], [0.79, 6.86, 18.07], [4.38, 10.74, 19.26], [3.58, 7.57, 19.27], [2.59, 9.5, 19.86], [0.0, 6.56, 19.86], [1.6, 11.43, 20.42], [0.8, 8.25, 20.51], [4.42, 6.24, 21.7], [3.36, 9.08, 21.92], [1.81, 7.02, 23.08], [0.96, 9.85, 23.36], [5.07, 5.81, 23.79], [2.57, 8.75, 23.66], [4.31, 7.93, 24.29], [3.37, 10.44, 24.3], [1.75, 8.09, 25.33], [1.23, 1.62, 44.2], [0.09, 9.16, 44.7], [2.13, 11.38, 44.08], [4.8, 0.11, 43.75], [1.01, 10.04, 43.38], [4.99, 2.88, 43.07], [2.38, 1.71, 42.42], [3.65, 0.3, 42.25], [5.08, 10.24, 41.78], [2.51, 10.84, 41.37], [4.82, 0.99, 40.97], [0.91, 2.9, 40.93], [0.86, 11.22, 39.75], [2.14, 1.35, 39.72], [4.46, 3.27, 39.28], [4.43, 9.75, 38.99], [3.35, 1.94, 38.46], [4.59, 0.59, 38.21], [2.03, 11.31, 37.7], [3.29, 9.97, 37.47], [2.21, 2.14, 36.93], [4.77, 2.75, 36.65], [4.46, 10.55, 36.15], [0.6, 0.67, 36.16], [3.12, 3.12, 34.93], [1.84, 10.9, 34.93], [4.13, 1.05, 34.45], [1.51, 1.65, 34.16], [3.02, 11.5, 33.63], [4.27, 10.15, 33.38], [4.29, 3.2, 32.88], [0.37, 1.86, 32.64], [1.88, 11.7, 32.1], [4.44, 0.53, 31.82], [1.57, 2.44, 31.35], [0.27, 10.24, 31.33], [2.79, 0.89, 30.12], [4.07, 2.79, 30.1], [3.74, 10.59, 29.75], [1.12, 11.3, 29.39], [2.68, 9.31, 28.86], [1.32, 2.04, 28.58], [3.85, 0.89, 28.0], [0.11, 11.43, 27.74], [1.5, 9.68, 27.46], [4.16, 10.07, 27.08], [0.92, 0.4, 26.24], [2.53, 2.23, 26.79], [3.81, 7.51, 44.2], [2.68, 3.28, 44.7], [4.72, 5.49, 44.08], [2.21, 6.0, 43.75], [3.6, 4.15, 43.38], [2.4, 8.77, 43.07], [4.97, 7.6, 42.42], [1.07, 6.19, 42.25], [2.49, 4.35, 41.78], [5.1, 4.95, 41.37], [2.23, 6.88, 40.97], [3.5, 8.79, 40.93], [3.45, 5.33, 39.75], [4.72, 7.24, 39.72], [1.87, 9.16, 39.28], [1.84, 3.87, 38.99], [0.76, 7.83, 38.46], [2.01, 6.48, 38.21], [4.61, 5.42, 37.7], [0.7, 4.08, 37.47], [4.8, 8.03, 36.93], [2.18, 8.64, 36.65], [1.87, 4.67, 36.15], [3.19, 6.56, 36.16], [0.53, 9.01, 34.93], [4.43, 5.01, 34.93], [1.54, 6.93, 34.45], [4.1, 7.53, 34.16], [0.43, 5.61, 33.63], [1.68, 4.26, 33.38], [1.7, 9.08, 32.88], [2.96, 7.75, 32.64], [4.47, 5.81, 32.1], [1.85, 6.42, 31.82], [4.16, 8.32, 31.36], [2.86, 4.34, 31.32], [0.24, 6.78, 30.14], [1.49, 8.69, 30.15], [1.18, 4.73, 29.78], [3.82, 5.33, 29.33], [0.1, 3.47, 28.85], [3.94, 7.9, 28.61], [1.43, 6.9, 28.01], [2.84, 5.63, 27.7], [4.18, 3.65, 27.34], [1.68, 4.29, 27.12], [3.93, 6.27, 26.34], [5.17, 8.13, 26.79]], "relaxed_positions_A": [[3.51, 11.74, 6.5], [1.76, 3.86, 7.62], [1.03, 0.7, 7.68], [0.06, 2.58, 8.3], [2.65, 5.56, 8.19], [4.18, 4.45, 8.81], [3.44, 1.38, 8.84], [1.89, 5.27, 10.0], [0.81, 2.3, 10.36], [4.38, 0.3, 11.54], [3.59, 3.02, 11.55], [2.59, 4.95, 12.13], [0.0, 2.01, 12.13], [1.6, 1.0, 12.72], [0.8, 3.71, 12.73], [4.38, 1.7, 13.92], [3.38, 4.59, 14.21], [1.79, 2.58, 15.4], [0.99, 5.29, 15.4], [0.0, 1.34, 15.99], [2.59, 4.28, 15.99], [4.18, 3.27, 16.58], [3.39, 0.1, 16.59], [1.79, 3.98, 17.78], [0.79, 0.97, 18.07], [4.38, 4.85, 19.26], [3.58, 1.68, 19.27], [2.59, 3.61, 19.86], [0.0, 0.67, 19.86], [1.64, 5.58, 20.35], [0.83, 2.37, 20.43], [4.48, 0.34, 21.68], [3.52, 3.02, 21.8], [1.6, 1.15, 22.82], [1.04, 4.15, 22.68], [0.05, 0.05, 24.08], [2.37, 2.86, 23.35], [3.6, 1.74, 24.51], [3.34, 4.38, 24.13], [1.15, 2.77, 24.88], [3.51, 5.85, 6.5], [1.76, 9.75, 7.62], [1.03, 6.58, 7.68], [0.06, 8.47, 8.3], [2.65, 11.45, 8.19], [4.18, 10.34, 8.81], [3.44, 7.27, 8.84], [1.89, 11.16, 10.0], [0.81, 8.19, 10.36], [4.38, 6.19, 11.54], [3.59, 8.91, 11.55], [2.59, 10.84, 12.13], [0.0, 7.9, 12.13], [1.6, 6.89, 12.72], [0.8, 9.6, 12.73], [4.38, 7.59, 13.92], [3.38, 10.48, 14.21], [1.79, 8.46, 15.4], [0.99, 11.18, 15.4], [0.0, 7.23, 15.99], [2.59, 10.17, 15.99], [4.18, 9.16, 16.58], [3.39, 5.99, 16.59], [1.79, 9.87, 17.78], [0.79, 6.86, 18.07], [4.38, 10.74, 19.26], [3.58, 7.57, 19.27], [2.59, 9.5, 19.86], [0.0, 6.56, 19.86], [1.62, 11.44, 20.37], [0.8, 8.26, 20.46], [4.47, 6.23, 21.69], [3.37, 9.05, 21.88], [1.8, 7.04, 23.07], [1.0, 9.87, 23.35], [5.07, 5.78, 23.9], [2.61, 8.76, 23.64], [4.36, 7.95, 24.24], [3.42, 10.46, 24.25], [1.87, 8.12, 25.34], [1.23, 1.63, 44.22], [0.09, 9.17, 44.72], [2.14, 11.39, 44.1], [4.8, 0.11, 43.77], [1.01, 10.05, 43.4], [5.0, 2.88, 43.09], [2.39, 1.71, 42.44], [3.66, 0.31, 42.27], [5.08, 10.24, 41.8], [2.51, 10.85, 41.4], [4.82, 0.99, 41.0], [0.91, 2.91, 40.95], [0.86, 11.23, 39.77], [2.14, 1.35, 39.75], [4.46, 3.27, 39.3], [4.43, 9.76, 39.01], [3.35, 1.94, 38.48], [4.6, 0.59, 38.24], [2.03, 11.31, 37.73], [3.29, 9.97, 37.49], [2.21, 2.15, 36.95], [4.77, 2.75, 36.67], [4.46, 10.56, 36.18], [0.61, 0.67, 36.18], [3.12, 3.13, 34.96], [1.85, 10.9, 34.96], [4.13, 1.05, 34.48], [1.52, 1.65, 34.18], [3.02, 11.5, 33.65], [4.27, 10.15, 33.41], [4.29, 3.2, 32.9], [0.37, 1.86, 32.66], [1.88, 11.7, 32.12], [4.44, 0.53, 31.84], [1.54, 2.45, 31.34], [0.27, 10.24, 31.35], [2.79, 0.89, 30.14], [4.09, 2.79, 30.1], [3.73, 10.57, 29.72], [1.08, 11.33, 29.39], [2.71, 9.27, 28.83], [1.31, 2.05, 28.55], [3.87, 0.9, 27.98], [0.12, 11.44, 27.74], [1.53, 9.71, 27.45], [4.18, 10.08, 27.05], [0.93, 0.41, 26.21], [2.53, 2.23, 26.75], [3.82, 7.52, 44.22], [2.68, 3.28, 44.72], [4.72, 5.5, 44.1], [2.21, 6.0, 43.77], [3.6, 4.16, 43.4], [2.41, 8.77, 43.09], [4.98, 7.6, 42.44], [1.07, 6.19, 42.27], [2.5, 4.35, 41.8], [5.1, 4.96, 41.4], [2.23, 6.88, 41.0], [3.5, 8.8, 40.95], [3.45, 5.34, 39.77], [4.73, 7.24, 39.75], [1.87, 9.16, 39.3], [1.84, 3.87, 39.01], [0.76, 7.83, 38.48], [2.01, 6.48, 38.24], [4.62, 5.42, 37.73], [0.7, 4.08, 37.49], [4.8, 8.03, 36.95], [2.18, 8.64, 36.67], [1.88, 4.67, 36.18], [3.19, 6.56, 36.18], [0.53, 9.01, 34.96], [4.44, 5.02, 34.96], [1.54, 6.94, 34.48], [4.1, 7.54, 34.18], [0.43, 5.61, 33.65], [1.68, 4.26, 33.41], [1.7, 9.09, 32.9], [2.96, 7.75, 32.66], [4.47, 5.81, 32.12], [1.86, 6.42, 31.84], [4.13, 8.32, 31.34], [2.86, 4.34, 31.34], [0.26, 6.78, 30.14], [1.51, 8.69, 30.12], [1.2, 4.72, 29.73], [3.83, 5.31, 29.29], [0.09, 3.48, 28.84], [3.98, 7.87, 28.56], [1.51, 6.92, 27.96], [2.89, 5.61, 27.64], [4.2, 3.67, 27.31], [1.7, 4.32, 27.04], [3.98, 6.23, 26.25], [5.21, 8.13, 26.73]], "largest_force_eV_per_A": 0.032}, "notes_on_the_results": {"warnings": ["CaSnF₆'s bare levels, and so the dipole, are those of its partly filled plane, and may be far from a real surface's. So may the line-up, where the crystals hardly bond."]}, "run_times": ["structure search with the learned potential PET-MAD and D3 (176 atoms): 458 s on 16 vCPUs (Intel Xeon).", "r²SCAN+rVV10 potentials and edges of a bulk crystal in our DFT code (8 atoms): 6 s on 16 vCPUs (AMD EPYC).", "HSE06 band edges of a bulk crystal in our DFT code (8 atoms): 7 s on 16 vCPUs (AMD EPYC).", "r²SCAN+rVV10 potentials and edges of a bulk crystal in our DFT code (12 atoms): 18 s on 16 vCPUs (AMD EPYC).", "HSE06 band edges of a bulk crystal in our DFT code (12 atoms): 48 s on 16 vCPUs (AMD EPYC).", "r²SCAN+rVV10 relaxation of a slab in our DFT code, 2 runs (96 to 176 atoms): 543 to 2,861 s each on 16 vCPUs (Intel Xeon).", "r²SCAN+rVV10 single point of a slab in our DFT code, 2 runs (96 to 176 atoms): 226 to 576 s each on 16 vCPUs (Intel Xeon).", "r²SCAN+rVV10 relaxation of a slab in our DFT code (80 atoms): 75 s on 16 vCPUs (Intel Xeon).", "r²SCAN+rVV10 single point of a slab in our DFT code (80 atoms): 83 s on 16 vCPUs (Intel Xeon)."]}